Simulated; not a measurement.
{"formula": "RaPb3O4", "space_group": "P-62c", "property": "Bader charges", "method": {"name": "r²SCAN, with Bader's analysis of the density", "program": "our DFT code", "known_error": "In our tests on over 100 crystals, our DFT code's and VASP's mean charges of an element differed by 0.01 e in the median, and by about 0.3 e at most, in perchlorates, where our DFT code's match a calculation with all the electrons."}, "notes": ["A Bader charge is not an oxidation state: in a salt it's usually smaller, and in an alloy it also counts how the atoms share the space.", "Our own script averages the atoms' charges, and gives any maximum of the density on a bond between two like atoms of a non-metal or metalloid to those atoms.", "The values leave out spin–orbit coupling.", "The remaining notes are on the crystal's structure and ground state.", "Nearly all the compounds of Ra from which the hull is built are copies of like elements' compounds, so a missing competing phase is likelier than usual.", "The gap in r²SCAN is typically 20 to 30% too narrow, by our tests."], "structure": {"cell": {"a": 8.006, "c": 6.303}, "sites": [["Ra", "2c", "1/3", "2/3", 0.25], ["Pb", "6h", 0.3481, 0.1647, 0.25], ["O", "2d", "2/3", "1/3", 0.25], ["O", "6g", 0.3916, 0, 0]], "relaxed_in": "r²SCAN", "starting_structure": "a guess, made by putting other elements into another crystal's structure, with its cell estimated from like compounds, by learned potentials and a fit to DFT's volumes"}, "values": {"mean_charges_e": {"Ra": 1.62, "Pb": 1.15, "O": -1.27}, "mean_basin_volumes_Å3": {"Ra": 28.6, "Pb": 28.7, "O": 15.1}}, "ground_state": {"method": "r²SCAN", "program": "our DFT code", "energy_above_hull_meV_per_atom": 0, "magnetic_order": "none"}, "run_times": {"this_property": ["Our DFT code, r²SCAN single point with Bader charges (16 atoms, 150 k-points): 55 s on 4 vCPUs (Intel Xeon)."]}}